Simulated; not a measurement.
{"formula": "Nb5Al2Sb", "space_group": "I4/mcm", "property": "plasma frequency and Fermi velocity", "method": {"name": "r²SCAN", "program": "The DFT code and BoltzTraP2 26.3.1", "known_error": "In our tests on 28 metals, its plasma frequencies missed the measured ones by 13% in the median and were mostly too high, most of all in the magnets Fe and FeSn, at 1.7 and 2.6 times the measured."}, "notes": ["BoltzTraP2 interpolated the bands from 1221 irreducible k-points. The sums over the Fermi surface are at 300 K, without spin–orbit coupling. The plasma frequency is Drude's, unscreened. All electrons are taken to have one mean free path λ, which isn't calculated. Correlations that make electrons heavier are left out."], "structure": {"cell": {"a": 6.837, "c": 12.245}, "sites": [["Nb", "4c", 0, 0, 0], ["Nb", "16l", 0.1633, 0.6633, 0.1487], ["Al", "8h", 0.3685, 0.8685, 0], ["Sb", "4a", 0, 0, 0.25]], "relaxed_in": "r²SCAN", "starting_structure": "a guess, made by putting other elements into another crystal's structure, and relaxing or resizing it with learned potentials"}, "values": {"plasma_frequency_eV": 2.5, "rms_fermi_velocity_1e5_m_per_s": 3.82, "resistivity_times_mean_free_path_1e-16_ohm_m2": 32.0, "lowest_plasma_frequency_eV": 2.5, "highest_plasma_frequency_eV": 2.52, "resistivity_times_mean_free_path_along_best_axis_1e-16_ohm_m2": 31.2, "resistivity_times_mean_free_path_along_worst_axis_1e-16_ohm_m2": 32.4}, "ground_state": {"method": "r²SCAN", "program": "dft", "energy_above_hull_meV_per_atom": 26, "magnetic_order": "none"}, "notes_on_the_results": {"notes": ["The plasma frequency is 2.50 eV in the ab plane and 2.52 along c, with a root mean square of 2.50. On their own k-mesh, these sums have 0.29 states per eV and atom at the Fermi level.", "The resistivity times λ is 32.4 × 10⁻¹⁶ Ω m² in the ab plane and 31.2 along c, with a harmonic mean of 32.0."]}, "run_times": {"this_property": ["r²SCAN single point with band energies, 10 runs (16 atoms, 200 k-points): from 7 s (bands at 30 k-points) to 43 s (bands at 320 k-points) on 16 vCPUs (AMD EPYC), summing to 4.7 min.", "BoltzTraP2, band interpolation and Boltzmann transport, 5 runs (16 atoms): from 3 s (10 bands, 30 irreducible k-points) to 16 s (11 bands, 1,221 irreducible k-points) on 4 vCPUs (AMD EPYC), summing to 33 s.", "Together these used 78 vCPU-minutes."]}}